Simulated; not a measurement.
{"property": "segregation of a dopant, solute or vacancy to a planar fault", "host": "InP", "host_structure": "zinc-blende", "fault": "intrinsic stacking fault on (1 1 1)", "guest": "Mn on a site of In, at a charge of −1", "series": ["Guests on sites of In at the intrinsic stacking fault on (1 1 1) in zinc-blende InP"], "definition": "A segregation energy is that of the cell with the guest at a site, less that with it at the reference, 13.3 Å from the fault's middle. A negative one means that the fault binds the guest. The cell has a uniform background of opposite charge, and no free carriers. The record is for this charge alone, which needn't be the stable one. The fault is polar: in r²SCAN an electron's potential energy steps by +0.033 eV across it, as the height rises towards the cation face. So a negative guest lies 0.033 eV higher anywhere above the fault, until free carriers screen the step. Its energies are shifted to count from the crystal on the other side, with the repeated cell's own field taken out. Every method takes r²SCAN's step, so they agree more than they otherwise would. ", "method": "r²SCAN in VASP 6.6.1, with plane waves and PAW, in a fixed periodic cell of 192 sites, in which the faults lie 27 Å apart and the guest 14.6 Å from its images. The learned potential PET-MAD, which knows no charge, relaxed 20 starts, with the guest or its neighbours pushed off each site. r²SCAN relaxed every atom, from each ideal site, shaken and without symmetry. It took the PAW files P, In and Mn_pv, and our own optimiser moved the atoms. Any Bader charges are critic2's, on VASP's grid, and any moments are within the PAW spheres. The plane waves had a cutoff of 350 eV, with Gaussian smearing of 0.01 eV, and energies are taken to zero width. The k-mesh was 2×2×1, shifted off Γ. Each final structure was run with and without spin, unless it had closed shells and a gap of over 0.4 eV, and the lower state kept. HSE06 and PBEsol repeated the main sites as single points on r²SCAN's structures, at 350 and 350 eV. The structures were scaled by 0.998 for PBEsol, which brings the pure host to that functional's own volume. HSE06 began from r²SCAN's spin, at the one k-point (¼, ¼, ¼) and with a coarser grid for the orbitals, and its energies add r²SCAN's change from those to its own mesh and grid. There is no spin–orbit coupling, and no vibration or temperature. Neighbours are listed out to 3.14 Å, or to 1.22 times the nearest one's distance if that is more. The clean fault's and the perfect crystal's values are from smaller cells, with their own meshes and cutoffs. VASP's warning BRMIX is harmless where it comes from starting a charged cell with neutral atoms' densities.", "known_errors": "No segregation energy has been checked against a measurement. Wider or longer cells moved ten guests' energies by 0.003 eV (3%) on average, and at most by 0.019. A search with about three times the starts, and harder shakes, changed one of 32 cases drawn at random by over 0.01 eV: an interstitial H, by 0.08. None of those guests had a lone pair. Any checks and tests that are quoted were made in another program, our DFT code, on like cells. On 33 cases in semiconductors, the two programs' segregation energies differed on average by 0.005 eV (2%) in r²SCAN and 0.004 (2%) in HSE06, and at most by 0.04 of 1.5 eV.", "segregation_energy_on_the_site_nearest_the_fault's_middle_eV": {"r2SCAN": 0.026, "HSE06": 0.015, "PBEsol": 0.031}, "agreement": "The methods agree on the sign. They span 0.016, or 67% of their mean size.", "lowest_site_near_the_fault": {"height_ang": -3.01, "segregation_energy_eV": {"r2SCAN": 0.004, "HSE06": -0.003, "PBEsol": 0.008}}, "sites": [{"height_ang": 0.43, "segregation_energy_eV": {"r2SCAN": 0.026, "HSE06": 0.015, "PBEsol": 0.031}, "r2SCAN": {"without_the_guest": {"stacking": "hexagonal", "neighbours_ang": "3 P at 2.576, 1 P at 2.581"}, "neighbours_ang": "2 P at 2.462, 2 P at 2.466", "move_off_the_site_ang": 0.01, "bader_charge_e": 1.0, "moment_muB": 4.24, "gap_on_a_mesh_that_misses_the_band_edges_eV": 1.44}}, {"height_ang": -3.01, "segregation_energy_eV": {"r2SCAN": 0.004, "HSE06": -0.003, "PBEsol": 0.008}, "r2SCAN": {"without_the_guest": {"stacking": "hexagonal", "neighbours_ang": "3 P at 2.576, 1 P at 2.581"}, "neighbours_ang": "1 P at 2.459, 3 P at 2.465", "move_off_the_site_ang": 0.01, "bader_charge_e": 1.0, "moment_muB": 4.24, "gap_on_a_mesh_that_misses_the_band_edges_eV": 1.47}}, {"height_ang": 3.87, "segregation_energy_eV": {"r2SCAN": 0.038}, "r2SCAN": {"without_the_guest": {"stacking": "cubic", "neighbours_ang": "4 P at 2.574"}, "neighbours_ang": "4 P at 2.461", "move_off_the_site_ang": 0.01, "bader_charge_e": 1.0, "moment_muB": 4.24, "gap_on_a_mesh_that_misses_the_band_edges_eV": 1.44}}, {"height_ang": 10.73, "segregation_energy_eV": {"r2SCAN": 0.033}, "r2SCAN": {"without_the_guest": {"stacking": "cubic", "neighbours_ang": "4 P at 2.575"}, "neighbours_ang": "2 P at 2.454, 2 P at 2.465", "move_off_the_site_ang": 0.03, "bader_charge_e": 1.0, "moment_muB": 4.23, "gap_on_a_mesh_that_misses_the_band_edges_eV": 1.49}}, {"height_ang": -13.32, "role": "the reference", "stands_at_eV": 0.0, "r2SCAN": {"without_the_guest": {"stacking": "cubic", "neighbours_ang": "4 P at 2.575"}, "neighbours_ang": "4 P at 2.459", "move_off_the_site_ang": 0.01, "bader_charge_e": 1.0, "moment_muB": 4.23, "gap_on_a_mesh_that_misses_the_band_edges_eV": 1.52}}], "clean_fault_r2SCAN": {"energy_mJ_per_m2": 17.8, "expansion_along_the_normal_ang": 0.016, "volume_for_each_site_ang3": 26.3}, "perfect_crystal_r2SCAN": {"space_group": "F-43m (216)", "unstrained_cell_to_which_the_indices_refer": {"a_ang": 5.946, "b_ang": 5.946, "c_ang": 5.946, "alpha": 90.0, "beta": 90.0, "gamma": 90.0}, "bulk_modulus_at_fixed_shape_and_sites_GPa": 70, "unstrained_gap_on_its_own_denser_mesh_eV": 0.94}, "structures_r2SCAN": {"about": "The atoms are those nearest the guest, in Å from it, with z along the fault's normal.", "cell_ang": [[12.614, -7.283, 0.0], [0.0, 14.566, 0.0], [0.0, 0.0, 27.482]], "at_a_height_of_0.43_ang": ["Mn 0.000 0.000 0.000", "P 0.007 2.317 -0.827", "P -2.004 -1.168 -0.827", "P 0.007 -0.007 2.466", "P 2.013 -1.165 -0.824", "In -2.051 3.607 -0.024", "In 0.008 2.369 3.409", "In -4.152 -0.033 -0.024", "In -2.051 -1.196 3.408", "In 2.066 3.607 -0.024", "In 0.007 2.412 -3.387", "In -2.088 -1.217 -3.386", "In 2.066 -1.196 3.408", "In -2.094 -3.596 -0.024", "In 4.164 -0.032 -0.024", "In 2.102 -1.217 -3.384", "In 2.107 -3.594 -0.024", "P 0.007 -0.008 -4.298"], "at_the_reference": ["Mn 0.000 0.000 0.000", "P 0.003 -2.318 -0.819", "P -2.005 1.162 -0.819", "P 0.004 0.002 2.459", "P 2.010 1.160 -0.818", "In -2.054 -1.186 3.401", "In 2.063 -1.186 3.401", "In 0.004 2.379 3.401", "In 0.004 -2.422 -3.373", "In -2.095 1.214 -3.373", "In 2.103 1.214 -3.372", "In -2.054 -3.612 -0.022", "In -4.155 0.027 -0.022", "In -2.097 3.591 -0.022", "In 2.061 -3.612 -0.022", "In 2.104 3.590 -0.022", "In 4.161 0.027 -0.022"]}, "run_times": ["r²SCAN relaxation of the perfect crystal, in VASP (2 atoms): 128 s on 16 vCPUs (AMD EPYC).", "r²SCAN relaxation of a fault, with single points of it and of the perfect crystal, in VASP, 2 runs (16 to 28 atoms): 157 to 460 s each on 32 vCPUs (AMD EPYC).", "a search of a guest's sites and forms on the learned potential PET-MAD (192 atoms): 86 s on 16 vCPUs (AMD EPYC).", "r²SCAN runs of the wide cell without a guest, in VASP, 2 runs (192 atoms): 616 to 2,124 s each on 32 vCPUs (AMD EPYC).", "r²SCAN relaxation and single point of a guest at one site, in VASP, 5 runs (192 atoms): 7,610 to 31,079 s each on 32 vCPUs (AMD EPYC).", "HSE06 single points on r²SCAN's structures, in VASP, 3 runs (192 atoms): 7,198 to 8,066 s each on 32 vCPUs (AMD EPYC).", "PBEsol search for the perfect crystal's volume, in VASP (2 atoms): 20 s on 16 vCPUs (AMD EPYC).", "PBEsol single points on r²SCAN's structures, in VASP, 3 runs (192 atoms): 1,725 to 2,281 s each on 32 vCPUs (AMD EPYC, Intel Xeon)."]}